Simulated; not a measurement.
{"formula": "Lu3GaSe2", "space_group": "Immm", "property": "Bader charges", "method": {"name": "r²SCAN, with Bader's analysis of the density", "program": "our DFT code", "known_error": "In our tests on over 100 crystals, our DFT code's and VASP's mean charges of an element differed by 0.01 e in the median, and by about 0.3 e at most, in perchlorates, where our DFT code's match a calculation with all the electrons."}, "notes": ["A Bader charge is not an oxidation state: in a salt it's usually smaller, and in an alloy it also counts how the atoms share the space.", "Our own script averages the atoms' charges, and gives any maximum of the density on a bond between two like atoms of a non-metal or metalloid to those atoms.", "Electrons between the atoms, as in an electride, count as an atom's unless the density has a maximum there."], "values": {"mean_charges_e": {"Lu": 1.66, "Ga": -1.98, "Se": -1.5}, "mean_basin_volumes_Å3": {"Lu": 15.6, "Ga": 31.3, "Se": 29.6}}, "structure": {"cell": {"a": 3.915, "b": 5.674, "c": 12.364}, "sites": [["Lu", "2a", 0, 0, 0], ["Lu", "4i", 0, 0, 0.3392], ["Ga", "2d", 0.5, 0, 0.5], ["Se", "4j", 0.5, 0, 0.1707]], "relaxed_in": "r²SCAN", "starting_structure": "a guess, made by putting other elements into another crystal's structure, and relaxing or resizing it with learned potentials"}, "ground_state": {"method": "r²SCAN", "program": "our DFT code", "energy_above_hull_meV_per_atom": 0, "magnetic_order": "none"}, "run_times": {"this_property": ["Our DFT code, r²SCAN single point with Bader charges (6 atoms, 648 k-points): 18 s on 4 vCPUs (AMD EPYC)."]}}